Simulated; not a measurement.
{"formula": "Sr4PtZr3O12", "space_group": "P-1", "property": "effective masses", "method": {"name": "r²SCAN without spin–orbit coupling or phonons, as the bare bands' conductivity masses, averaged over each edge's carriers at 300 K", "program": "The DFT code and BoltzTraP2 26.3.1", "known_error": "We have no test on the edges of a gap that may lie between d levels, whose masses depend strongly on the functional."}, "notes": ["A carrier's mass is the harmonic mean over directions.", "The distance to the next band is the least at one k-point, among the states within 0.1 eV of the edge.", "Spin–orbit coupling on its heavy atoms can change the masses markedly.", "Values are capped at 50 mₑ. A heavier mass is only rough, and the interpolation's noise can make it far too light.", "Coordinates of k are in the reciprocal axes of the conventional cell.", "The remaining notes are on the crystal's structure and ground state.", "In our tests on compounds of Rh, Ir, Pd, Pt or Au with oxygen or a halogen, the gap in r²SCAN was typically 30 to 50% narrower than HSE06's, which may itself be too wide."], "values": {"electron_mass_mₑ": 0.52, "electron_masses_by_direction_mₑ": {"at 20° from [110]": 0.34, "at 20° from [1−10]": 0.37, "along c": 35}, "electron_density_of_states_mass_mₑ": 1.2, "effective_density_of_conduction_states_at_300_K_per_cm3": 3.4e+19, "conduction_bottom_at": "Γ", "distance_to_the_next_conduction_band_eV": 0.18, "hole_mass_mₑ": 2.4, "hole_masses_by_direction_mₑ": {"at 11° from [110]": 1.6, "at 11° from [1−10]": 1.6, "along c": "over 50"}, "hole_density_of_states_mass_mₑ": 3.9, "effective_density_of_valence_states_at_300_K_per_cm3": 2e+20, "valence_top_at": "zone-boundary point k = (0.5, −0.5, 0.5)", "distance_to_the_next_valence_band_eV": 0.24}, "structure": {"cell": {"a": 5.745, "b": 5.752, "c": 8.155, "alpha": 90.06, "beta": 90.01, "gamma": 90.06}, "sites": [["Sr", "2i", 0.0016, 0.4746, 0.2431], ["Sr", "2i", 0.4957, 0.9778, 0.2435], ["Pt", "1a", 0, 0, 0], ["Zr", "1b", 0, 0, 0.5], ["Zr", "1e", 0.5, 0.5, 0], ["Zr", "1h", 0.5, 0.5, 0.5], ["O", "2i", 0.0609, 0.9885, 0.7547], ["O", "2i", 0.2017, 0.7021, 0.469], ["O", "2i", 0.2253, 0.7334, 0.0307], ["O", "2i", 0.2666, 0.2256, 0.0332], ["O", "2i", 0.2982, 0.2014, 0.4678], ["O", "2i", 0.437, 0.4852, 0.7509]], "relaxed_in": "r²SCAN", "starting_structure": "a guess, made by putting other elements into another crystal's structure, and relaxing or resizing it with learned potentials"}, "ground_state": {"method": "r²SCAN", "program": "dft", "energy_above_hull_meV_per_atom": 0, "magnetic_order": "none"}, "notes_on_the_results": {"notes": ["Holes, whose edge lies at the zone-boundary point k = (0.5, −0.5, 0.5): 1.55 mₑ at 11° from [110], 1.60 at 11° from [1−10] and 590 along c, with a harmonic mean of 2.36. Their density-of-states mass, with all bands and valleys, is 3.93 mₑ. At the edge's own wavevector, the next band lies 0.35 eV lower. Among the states within 0.1 eV of the edge, that vertical distance falls to about 0.24 eV."]}, "run_times": {"this_property": ["r²SCAN single point with band energies, 5 runs (20 atoms, 36 k-points): from 11 s (bands at 98 k-points) to 22 s (bands at 320 k-points) on 16 vCPUs (AMD EPYC), summing to 92 s.", "BoltzTraP2, band interpolation and Boltzmann transport (20 atoms, 5 bands, 623 irreducible k-points): 8 s on 4 vCPUs (AMD EPYC).", "Together these used 25 vCPU-minutes."]}}